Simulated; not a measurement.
{"formula": "K6Po2Se", "space_group": "Immm", "property": "band gap", "method": {"name": "HSE06, without phonons or spin–orbit coupling, but for the values that name the coupling", "program": "dft", "known_error": "We have no test against measurement on compounds of Po or At, and in our tests on 56 of Tl, Pb or Bi, HSE06 without spin–orbit coupling missed the measured gap by 0.5 eV on average, and was usually too wide."}, "notes": ["The change that spin–orbit coupling makes to the gap is from HSE06 made self-consistent with it.", "In our tests on 16 gaps under 4 eV, HSE06 with the coupling was 0.2 eV narrower than measured on average, and it can be 1 eV narrower in an ionic crystal.", "Coordinates of k are in the reciprocal axes of the conventional cell.", "The remaining notes are on the crystal's structure and ground state.", "Nearly all the compounds of Po from which the hull is built are copies of like elements' compounds, so a missing competing phase is likelier than usual."], "values": {"band_gap_eV": 2.38, "gap_type": "indirect", "valence_top_at": "zone-boundary point k = (0, 0, 1)", "conduction_bottom_at": "Γ", "least_direct_gap_eV": 2.41, "least_direct_gap_at": "Γ", "band_gap_with_spin_orbit_eV": 1.79, "least_direct_gap_with_spin_orbit_eV": 1.86}, "structure": {"cell": {"a": 5.705, "b": 8.096, "c": 17.062}, "sites": [["K", "4g", 0, 0.2694, 0], ["K", "8l", 0, 0.2403, 0.3409], ["Po", "4i", 0, 0, 0.165], ["Se", "2c", 0.5, 0.5, 0]], "relaxed_in": "r²SCAN+rVV10", "starting_structure": "a guess, made by putting other elements into another crystal's structure, with its cell estimated from like compounds, by learned potentials and a fit to DFT's volumes"}, "ground_state": {"method": "r²SCAN+rVV10", "program": "dft", "energy_above_hull_meV_per_atom": 13, "band_gap_eV": 2.0, "band_gap_with_spin_orbit_eV": 1.47, "magnetic_order": "none"}, "run_times": {"this_property": ["HSE06 single point with band energies, 2 runs (9 atoms): 13 s (9 k-points, bands at 2 k-points) and 43 s (32 k-points, bands at 3 k-points) on 16 vCPUs (Intel Xeon).", "HSE06+SOC single point with band energies (9 atoms, 9 k-points, bands at 2 k-points): 3.9 min on 16 vCPUs (Intel Xeon).", "Together these used 78 vCPU-minutes."]}}